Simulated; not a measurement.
{"series": "Wet etching by H₂O₂ with F⁻, as an oxidant, with 3 further water molecules: Ge–GeH₃, with H or GeH₃ on the centre", "what_changes": "the number of GeH₃ groups on the centre", "about": "These values are gathered from the members' own records, and the series may have further members that aren't given here. A pair of members is compared in the methods that have both. The methods disagree on it if two put it in opposite orders, each by more than any stated margin, and it's otherwise too close to tell if one is within that margin. Signs are counted likewise. A percentage is null where the mean size is within the margin. Agreement between methods doesn't show that they're right.", "quantities": [{"quantity": "the free-energy barrier at 25 °C, in kJ/mol, as the largest rise from the separate reactants, their complex or an intermediate", "methods_and_checks": ["Each cluster is a free molecule, whose name gives the bond that breaks after a dash, or as atoms 1 and 2 of its SMILES, and one step's rate isn't a film's etch rate. The functionals' values are def2-TZVPD single points by PySCF 2.15.1, in SMD water unless another continuum is named, on B3LYP-D4's structures, which a learned potential proposed, and with B3LYP-D4's vibrations. Any CCSD(T) is Psi4 1.11's DLPNO, with MP2's correction to the basis limit and ωB97M-V's solvation. The separate reactants are the cluster alone, and the etchant with its waters, each at 1 mol/L but for water, which is pure. Every method's barrier is along the path whose top is the lowest found by ωB97M-V, though it may start from a minimum beside that path, and every method's highest free energy is on that same path, which needn't be the lowest by the other methods. These calculations missed their check against measurements. ωB97M-V's barriers are 13 kJ/mol (17%) off on average for molecules in water, and order 49 of 53 clearly different pairs rightly, but its differences are about as far off as the measured ones are large. Against films' etch rates it's 27 kJ/mol (30%) off for Si, Ge and their compounds, and 44 (54%) too low for metals' oxides. It orders only 24 of 35 clear pairs of films rightly, and wrongly makes nitride faster than silica in dilute HF, and Ge slower than Si in H₂O₂.", "In our oxidations by peroxides, ωB97M-V is on average 14 kJ/mol (about 12% of the barrier) above CCSD(T) at 100 highest saddles whose O–O is over 1.7 Å, by up to 49, but on average level with it at 292 shorter ones. So a barrier with a long O–O is probably too high, and its choice between two mechanisms with unlike O–O lengths is unreliable.", "The products' complex is the lowest oxidised form that was found, which may lie further steps beyond the last saddle.", "The etchant's parts start together, and the cost of bringing them together from a dilute bath is left out."], "members": [{"member": "GeH₃–GeH₃", "note": "Oxidation in one step. Its zero leaves out the coming together of F⁻ and H₂O₂ from a dilute bath, whose free energy is −6 kJ/mol by ωB97M-V at 1 mol/L, from three waters round each.", "ωB97M-V": 181.4, "PBE0-D3(BJ)": 167.4, "r²SCAN-D4": 137.6, "LC-ωPBE-D3(BJ)": 208.1, "ωB97M-V in C-PCM": 169.0}, {"member": "GeH₂(GeH₃)–GeH₃", "note": "Oxidation in one step. Its zero leaves out the coming together of F⁻ and H₂O₂ from a dilute bath, whose free energy is −6 kJ/mol by ωB97M-V at 1 mol/L, from three waters round each. Its record lists a doubt.", "ωB97M-V": 184.3, "PBE0-D3(BJ)": 170.2, "LC-ωPBE-D3(BJ)": 211.4, "ωB97M-V in C-PCM": 171.6}, {"member": "GeH(GeH₃)₂–GeH₃", "note": "Oxidation in one step. Its zero leaves out the coming together of F⁻ and H₂O₂ from a dilute bath, whose free energy is −6 kJ/mol by ωB97M-V at 1 mol/L, from three waters round each.", "ωB97M-V": 180.9, "PBE0-D3(BJ)": 167.4, "r²SCAN-D4": 134.7, "LC-ωPBE-D3(BJ)": 209.4, "ωB97M-V in C-PCM": 169.1}, {"member": "Ge(GeH₃)₃–GeH₃", "note": "Oxidation in one step. Its zero leaves out the coming together of F⁻ and H₂O₂ from a dilute bath, whose free energy is −6 kJ/mol by ωB97M-V at 1 mol/L, from three waters round each.", "ωB97M-V": 177.7, "PBE0-D3(BJ)": 165.5, "r²SCAN-D4": 133.7, "LC-ωPBE-D3(BJ)": 205.7, "ωB97M-V in C-PCM": 166.1}]}, {"quantity": "the path's highest free energy above the separate reactants at 25 °C, in kJ/mol", "methods_and_checks": ["Each cluster is a free molecule, whose name gives the bond that breaks after a dash, or as atoms 1 and 2 of its SMILES, and one step's rate isn't a film's etch rate. The functionals' values are def2-TZVPD single points by PySCF 2.15.1, in SMD water unless another continuum is named, on B3LYP-D4's structures, which a learned potential proposed, and with B3LYP-D4's vibrations. Any CCSD(T) is Psi4 1.11's DLPNO, with MP2's correction to the basis limit and ωB97M-V's solvation. The separate reactants are the cluster alone, and the etchant with its waters, each at 1 mol/L but for water, which is pure. Every method's barrier is along the path whose top is the lowest found by ωB97M-V, though it may start from a minimum beside that path, and every method's highest free energy is on that same path, which needn't be the lowest by the other methods. These calculations missed their check against measurements. ωB97M-V's barriers are 13 kJ/mol (17%) off on average for molecules in water, and order 49 of 53 clearly different pairs rightly, but its differences are about as far off as the measured ones are large. Against films' etch rates it's 27 kJ/mol (30%) off for Si, Ge and their compounds, and 44 (54%) too low for metals' oxides. It orders only 24 of 35 clear pairs of films rightly, and wrongly makes nitride faster than silica in dilute HF, and Ge slower than Si in H₂O₂.", "In our oxidations by peroxides, ωB97M-V is on average 14 kJ/mol (about 12% of the barrier) above CCSD(T) at 100 highest saddles whose O–O is over 1.7 Å, by up to 49, but on average level with it at 292 shorter ones. So a barrier with a long O–O is probably too high, and its choice between two mechanisms with unlike O–O lengths is unreliable.", "The products' complex is the lowest oxidised form that was found, which may lie further steps beyond the last saddle.", "The etchant's parts start together, and the cost of bringing them together from a dilute bath is left out."], "members": [{"member": "GeH₃–GeH₃", "ωB97M-V": 181.4, "PBE0-D3(BJ)": 167.4, "r²SCAN-D4": 137.6, "LC-ωPBE-D3(BJ)": 208.1, "ωB97M-V in C-PCM": 169.0}, {"member": "GeH₂(GeH₃)–GeH₃", "ωB97M-V": 184.3, "PBE0-D3(BJ)": 170.2, "LC-ωPBE-D3(BJ)": 211.4, "ωB97M-V in C-PCM": 171.6}, {"member": "GeH(GeH₃)₂–GeH₃", "ωB97M-V": 180.9, "PBE0-D3(BJ)": 167.4, "r²SCAN-D4": 134.7, "LC-ωPBE-D3(BJ)": 209.4, "ωB97M-V in C-PCM": 169.1}, {"member": "Ge(GeH₃)₃–GeH₃", "ωB97M-V": 177.7, "PBE0-D3(BJ)": 165.5, "r²SCAN-D4": 133.7, "LC-ωPBE-D3(BJ)": 205.7, "ωB97M-V in C-PCM": 166.1}]}]}